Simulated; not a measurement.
{"material": "F-43m NiMnSb(110) on F-43m GaSb(110)", "family": "metals on semiconductors and insulators", "design": {"substrate": "GaSb", "film": "NiMnSb", "fit": 1}, "method": "One abrupt interface between two stoichiometric slabs in vacuum, at 0 K, with the film strained to the substrate. Indices are on the axes of each space group's standard setting. Each crystal was relaxed beforehand in r²SCAN+rVV10 in VASP. The learned potential PET-MAD ranked its faces and endings, and with D3 chose the arrangement, and but for magnetic metals and some other magnets set the film's thinning and inner displacements and each slab's far face, which DFT holds as they are. r²SCAN+rVV10 in our DFT code (PAW, 480 eV, dipole correction) relaxed up to 6 Å on each side of the interface, and the same atoms of each slab alone, for up to three pairs of endings. The values are those of the pair with the highest work of separation less the cost of its two cuts, which is the potential's less what the bare slabs gain in DFT. Band edges are those of the unstrained bulk crystals in HSE06, plus any spin–orbit shift from r²SCAN in VASP, lined up by the atoms' potentials in each slab's middle, and followed to the interface along any field there.", "check_against_measurements": {"summary": "The barriers were compared with published measurements on 249 pairs, whatever face was measured and with a pair's two barriers related by its measured gap, and were 0.45 eV off for electrons and 0.53 for holes (root mean square), with the largest misses on wide gaps. Their differences between two substrates under one metal beat predicting none, though for electrons only narrowly without the gaps of over 5 eV, but those between two metals on one substrate didn't: they were 0.44 eV off against 0.38, though 70% of those measured at 0.2 eV or more had the right sign. The works were compared with those of 62 pairs, mostly from liquid drops on ceramics or glass and then raised by 28% (the median by which the solid metals' calculated surface energies exceed their liquids' measured surface tensions), and were 0.76 J/m² too high on average, most of all on nitrides, SiC and diamond, and their differences were worse than predicting none (1.04 against 0.54 J/m²). The dipole is unchecked. Where two metals' barriers were calculated to differ by 0.65 eV or more, the measured difference was typically a third of that, so a ranking of metals is the calculation's, and may not hold in real contacts. The 25 electron barriers that were calculated at 0.6 eV or less, with 1.5 eV or more for holes, were 0.5 eV too low on average. About a fifth of the library was added after this comparison: most of its magnets, ordered alloys and semimetals, every crystal of over 24 atoms, and those with Pr, Nd or a noble gas. Eleven electron barriers with those metals, seven of them Cr's, were then 0.77 eV off, or 0.43 without Cr on BN, which was 2.2 eV too low. Three more were stopped unfinished.", "properties": {"electron barrier": {"bar": "missed, with an error in a change of substrate of 0.63 eV, against a bar of 0.40 and 1.31 for predicting no change", "least_change_taken_as_resolved": "0.65 eV"}, "hole barrier": {"bar": "missed, with an error in a change of substrate of 0.80 eV, against a bar of 0.40 and 1.71 for predicting no change", "least_change_taken_as_resolved": "0.8 eV"}}, "failed": {"a barrier's change between two metals on one substrate": "an error of 0.44 eV, against a bar of 0.40 and 0.38 for predicting no change", "work of separation": "an error in a change of 1.04 J/m², against a bar of 0.45 and 0.54 for predicting no change"}}, "known_limit": "Against measurements of liquid metals on crystals with a gap, this method's works of separation did worse than predicting no change. They are those of ideal, clean faces, and can be many times the measured ones, above all on diamond, SiC and nitrides. Our DFT code often warns that a k-mesh, which is shifted off Γ, lacks the crystal's symmetry. For 107 bulk crystals with that warning, the HSE06 gaps were within 0.1 eV of VASP's. Its effect on the slabs is untested.", "warnings": ["r²SCAN often makes a magnetic metal's moments too large, as it may NiMnSb's.", "Nothing tests how far the two crystals would react in time, or whether this interface could be grown. Other faces, endings or oxygen contents can give very different values."], "substrate": {"formula": "GaSb", "space_group": "F-43m", "lattice_lengths_A": [6.11, 6.11, 6.11], "face": "(110)", "cells_in_the_ending": 1, "outer_planes_before_relaxing": "GaSb, GaSb at 2.2 Å", "on_the_relaxed_bare_face": "each element's outermost atom lies at a depth of 0.0 Å for Sb and 0.8 Å for Ga", "hse06_gap_eV": 0.61, "r2scan_rvv10_gap_without_spin_orbit_coupling_eV": 0.49, "spin_orbit_coupling_included": true, "bare_ionisation_energy_eV": 4.56, "bare_electron_affinity_eV": 3.95}, "film": {"formula": "NiMnSb", "space_group": "F-43m", "lattice_lengths_A": [5.867, 5.867, 5.867], "face": "(110)", "cells_in_the_ending": 1, "outer_planes_before_relaxing": "NiMnSb, NiMnSb at 2.1 Å", "on_the_relaxed_bare_face": "each element's outermost atom lies at a depth of 0.0 Å for Sb, 0.2 Å for Mn and 0.2 Å for Ni", "note": "The lattice lengths are the unstrained crystal's, and the bare levels the strained film's.", "bare_work_function_eV": 4.52}, "fit": "1 cell of NiMnSb(110) on 1 of GaSb(110), with [1-10] along [1-10], in 26.4 Å² and 40 atoms; the film is strained by +4.1% and +4.1% in the plane and −4.6% along its normal", "values": {"electron_barrier_eV": 0.42, "hole_barrier_eV": 0.2, "work_of_separation_J_per_m2": 1.82, "shortest_distance_across_A": 2.51, "interface_dipole_eV": 0.15}, "standard_errors": {}, "definitions": {"electron_barrier_eV": "The substrate's conduction edge less the Fermi level.", "hole_barrier_eV": "The Fermi level less the substrate's valence edge.", "work_of_separation_J_per_m2": "The energy to part the interface into two relaxed slabs, with the film still strained.", "shortest_distance_across_A": "The shortest distance between an atom of the substrate and one of the film.", "interface_dipole_eV": "How far joining raises the film's levels against the substrate's, from where a common vacuum level puts them."}, "search": ["the learned potential PET-MAD, with D3's dispersion, relaxed 32 placings, and has a work of separation of 2.17 J/m² for this one", "GaSb ends, before relaxing and in one cell of its face, in GaSb, GaSb at 2.2 Å", "NiMnSb ends, before relaxing and in one cell of its face, in NiMnSb, NiMnSb at 2.1 Å", "the potential has no spin, and was given Ti in place of Mn", "in the search, magnetic NiMnSb kept its bulk's structure throughout"], "other_endings": [], "bonding": "shortest distance across 2.51 Å (Ni–Sb, the film's atom first); contacts within 1.17 times their covalent radii and 0.7 Å of both atoms' shortest: Ni–Sb 3.8 per nm² at 2.51 Å, Sb–Ga 3.8 per nm² at 2.69 Å, Mn–Ga 3.8 per nm² at 2.76 Å, Mn–Sb 7.6 per nm² at 3.00 Å", "magnetism": ["bulk NiMnSb is ferromagnetic, with 3.9 µB on Mn and 4.0 µB for each formula unit, which came lowest from 9 collinear starts in VASP's r²SCAN before it was relaxed, by 77 meV for each magnetic atom; longer and non-collinear orders weren't tried, and the real crystal's may differ", "in our DFT code's spheres, which differ from VASP's, its magnetic atoms nearest the interface have 4.0 µB on Mn, against 4.1 µB on Mn at the bare face; inside the slab they have 3.9 µB on Mn", "with spins started as in the bulk, the joined cell has 24.8 µB, and its parts 24.9"], "moments_of_the_structures_atoms_bohr_magnetons": [0.0, 0.0, 0.0, 0.0, 0.0, 0.0, 0.0, 0.0, 0.0, -0.0, 0.0, -0.0, 0.0, -0.0, 0.0, -0.0, 0.0, -0.0, 0.0, 0.0, -0.01, -0.01, 4.1, 0.07, -0.11, 3.91, 0.15, -0.04, 3.9, 0.2, -0.06, 3.93, 0.16, -0.06, 3.88, 0.16, -0.06, 3.97, 0.13, -0.05], "structure": {"cell_A": [[4.32, 0.0, 0.0], [0.0, 6.11, 0.0], [0.0, 0.0, 48.0]], "symbols": "Ga Sb Ga Sb Ga Sb Ga Sb Ga Sb Ga Sb Ga Sb Ga Sb Ga Sb Ga Sb Ga Sb Mn Ni Sb Mn Ni Sb Mn Ni Sb Mn Ni Sb Mn Ni Sb Mn Ni Sb", "substrate_atoms": 22, "positions_from_the_learned_potential_A": [[4.31, 0.46, 7.82], [2.15, 1.74, 7.04], [2.16, 3.03, 9.38], [0.0, 4.57, 9.51], [0.0, 0.01, 11.65], [2.16, 1.55, 11.61], [2.16, 3.05, 13.79], [0.0, 4.58, 13.79], [0.0, 0.0, 15.95], [2.16, 1.53, 15.95], [2.16, 3.05, 18.11], [0.0, 4.58, 18.11], [0.0, 0.0, 20.27], [2.16, 1.53, 20.27], [2.16, 3.05, 22.43], [0.0, 4.58, 22.43], [4.32, 0.01, 24.57], [2.16, 1.52, 24.6], [2.16, 3.05, 26.74], [4.32, 4.56, 26.73], [4.31, 6.01, 28.87], [2.16, 1.57, 28.95], [2.16, 4.42, 40.96], [4.32, 5.95, 40.96], [2.16, 1.37, 40.96], [4.32, 1.37, 38.98], [2.16, 2.89, 38.98], [4.32, 4.42, 38.98], [2.16, 4.42, 37.0], [4.32, 5.95, 37.0], [2.16, 1.37, 37.0], [4.32, 1.37, 35.02], [2.16, 2.89, 35.02], [4.32, 4.42, 35.02], [2.16, 4.42, 33.04], [4.32, 5.95, 33.04], [2.16, 1.37, 33.04], [4.32, 1.37, 31.06], [2.16, 2.89, 31.06], [4.32, 4.42, 31.06]], "relaxed_positions_A": [[4.31, 0.46, 7.82], [2.15, 1.74, 7.04], [2.16, 3.03, 9.38], [0.0, 4.57, 9.51], [0.0, 0.01, 11.65], [2.16, 1.55, 11.61], [2.16, 3.05, 13.79], [0.0, 4.58, 13.79], [0.0, 0.0, 15.95], [2.16, 1.53, 15.95], [2.16, 3.05, 18.11], [0.0, 4.58, 18.11], [0.0, 0.0, 20.27], [2.16, 1.53, 20.27], [2.16, 3.05, 22.43], [0.0, 4.58, 22.43], [4.32, -0.01, 24.58], [2.16, 1.51, 24.59], [2.16, 2.99, 26.78], [4.32, 4.52, 26.71], [4.32, 5.96, 28.87], [2.16, 1.51, 28.99], [2.15, 4.45, 41.02], [4.32, 5.97, 41.02], [2.15, 1.39, 41.02], [4.32, 1.39, 39.04], [2.15, 2.92, 39.04], [4.32, 4.45, 39.04], [2.15, 4.45, 37.06], [4.32, 5.97, 37.06], [2.15, 1.39, 37.06], [4.32, 1.45, 35.05], [2.15, 2.93, 35.03], [4.32, 4.41, 35.04], [2.15, 4.51, 33.0], [4.32, 6.0, 33.03], [2.15, 1.34, 33.06], [4.32, 1.51, 31.07], [2.16, 2.92, 31.06], [4.32, 4.38, 31.06]], "largest_force_eV_per_A": 0.062}, "run_times": ["structure search with the learned potential PET-MAD and D3 (40 atoms): 90 s on 16 vCPUs (AMD EPYC).", "r²SCAN+rVV10 potentials and edges of a bulk crystal in our DFT code (2 atoms): 4 s on 16 vCPUs (AMD EPYC).", "HSE06 band edges of a bulk crystal in our DFT code (2 atoms): 8 s on 16 vCPUs (AMD EPYC).", "r²SCAN+rVV10 relaxation of a slab in our DFT code, 3 runs (18 to 40 atoms): 17 to 295 s each on 16 vCPUs (AMD EPYC).", "r²SCAN+rVV10 single point of a slab in our DFT code, 3 runs (18 to 40 atoms): 26 to 240 s each on 16 vCPUs (AMD EPYC, Intel Xeon)."]}